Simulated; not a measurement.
{"series": "Adsorption of water and the alcohols, ROH, on bare monoclinic HfO₂(-111)", "what_changes": "the group R", "about": "These values are gathered from the members' own records, and the series may have further members that aren't given here. A pair of members is compared in the methods that have both. The methods disagree on it if two put it in opposite orders, each by more than any stated margin, and it's otherwise too close to tell if one is within that margin. Signs are counted likewise. A percentage is null where the mean size is within the margin. Agreement between methods doesn't show that they're right.", "quantities": [{"quantity": "adsorption energy, in eV", "methods_and_checks": ["Plane-wave PAW DFT, with one adsorbate in a periodic slab's cell. A learned potential proposed the poses, r²SCAN+rVV10 relaxed the best, and the other functionals took its lowest structure, which they relaxed again on metals and left as it was elsewhere, so another form may be lower in them. Each value is for the lowest structure found in which the adsorbate stays whole, counted from the clean slab and the free adsorbate, and is negative for binding. A member that reacted in every start, or in effect in its lowest structure, is missing. Reactions weren't searched for and no barrier was calculated, so a member with no remark on a lower product may be only metastable too. Members can also differ in their cell, as each one's coverage shows, and unlike surfaces in their slab's thickness and in how fully they're ended."], "members": [{"member": "H2O", "note": "0.8 per nm²; O bonded to the surface's Hf at 2.22 Å, hydrogen-bonded; the search also met a lower product of a reaction, at -1.67 eV in r²SCAN+rVV10", "r²SCAN+rVV10": -1.45, "rev-vdW-DF2": -1.27, "RPBE-D3": -1.08, "HSE06-D3": -1.35, "ωB97M-V": -1.4}, {"member": "MeOH", "note": "0.8 per nm²; O bonded to the surface's Hf at 2.22 Å, hydrogen-bonded", "r²SCAN+rVV10": -1.54, "rev-vdW-DF2": -1.36, "RPBE-D3": -1.17, "HSE06-D3": -1.47, "ωB97M-V": -1.52}, {"member": "EtOH", "note": "0.8 per nm²; O bonded to the surface's Hf at 2.21 Å, hydrogen-bonded", "r²SCAN+rVV10": -1.62, "rev-vdW-DF2": -1.42, "RPBE-D3": -1.26, "HSE06-D3": -1.58, "ωB97M-V": -1.61}, {"member": "iPrOH", "note": "0.8 per nm²; O bonded to the surface's Hf at 2.21 Å, hydrogen-bonded", "r²SCAN+rVV10": -1.67, "rev-vdW-DF2": -1.47, "RPBE-D3": -1.32, "HSE06-D3": -1.65, "ωB97M-V": -1.68}, {"member": "tBuOH", "note": "0.8 per nm²; O bonded to the surface's Hf at 2.20 Å, hydrogen-bonded; the search also met a lower product of a reaction, at -1.98 eV in r²SCAN+rVV10", "r²SCAN+rVV10": -1.7, "rev-vdW-DF2": -1.48, "RPBE-D3": -1.35, "HSE06-D3": -1.72, "ωB97M-V": -1.74}], "agreement": {"margin": 0.05, "all methods": {"on_each_member's_sign": {"agree": 5, "disagree": 0}, "on_each_pair's_order": {"agree": 8, "disagree": 0, "too_close_to_tell": 2}}, "rev-vdW-DF2 against r²SCAN+rVV10": {"on_each_member's_sign": {"agree": 5, "disagree": 0}, "on_each_pair's_order": {"agree": 8, "disagree": 0, "too_close_to_tell": 2}, "mean_difference": 0.196, "mean_absolute_difference_as_percent_of_the_mean_size": 12.3, "mean_absolute_difference_in_changes_between_members_as_percent_of_their_mean_size": 15.9}, "RPBE-D3 against r²SCAN+rVV10": {"on_each_member's_sign": {"agree": 5, "disagree": 0}, "on_each_pair's_order": {"agree": 8, "disagree": 0, "too_close_to_tell": 2}, "mean_difference": 0.36, "mean_absolute_difference_as_percent_of_the_mean_size": 22.6, "mean_absolute_difference_in_changes_between_members_as_percent_of_their_mean_size": 9.5}, "HSE06-D3 against r²SCAN+rVV10": {"on_each_member's_sign": {"agree": 5, "disagree": 0}, "on_each_pair's_order": {"agree": 8, "disagree": 0, "too_close_to_tell": 2}, "mean_difference": 0.042, "mean_absolute_difference_as_percent_of_the_mean_size": 3.1, "mean_absolute_difference_in_changes_between_members_as_percent_of_their_mean_size": 46.0}, "ωB97M-V against r²SCAN+rVV10": {"on_each_member's_sign": {"agree": 5, "disagree": 0}, "on_each_pair's_order": {"agree": 8, "disagree": 0, "too_close_to_tell": 2}, "mean_difference": 0.006, "mean_absolute_difference_as_percent_of_the_mean_size": 1.6, "mean_absolute_difference_in_changes_between_members_as_percent_of_their_mean_size": 33.3}}}]}